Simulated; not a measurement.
{"material": "R-3m BaSiF₆(10-10) on P4₂/nmc HgI₂(001)", "family": "junctions of semiconductors and insulators", "design": {"substrate": "HgI2", "film": "BaSiF6", "fit": 1}, "method": "One abrupt interface between two stoichiometric slabs in vacuum, at 0 K, with the film strained to the substrate. Indices are on the axes of each space group's standard setting. Each crystal was relaxed beforehand in r²SCAN+rVV10 in VASP. The learned potential PET-MAD ranked its faces and endings, and with D3 chose the arrangement, and but for magnetic metals and some other magnets set the film's thinning and inner displacements and each slab's far face, which DFT holds as they are. r²SCAN+rVV10 in our DFT code (PAW, 480 eV, dipole correction) relaxed up to 6 Å on each side of the interface, and the same atoms of each slab alone, for up to three pairs of endings. The values are those of the pair with the highest work of separation less the cost of its two cuts, which is the potential's less what the bare slabs gain in DFT. Band edges are those of the unstrained bulk crystals in HSE06, plus any spin–orbit shift from r²SCAN in VASP, lined up by the atoms' potentials in each slab's middle, and followed to the interface along any field there.", "check_against_measurements": {"summary": "The valence offsets were compared with published measurements on 103 pairs, whatever face was measured, and the conduction offsets on 40, many of them derived from measured gaps. They were 0.91 and 0.93 eV off (root mean square). Half of the valence offsets were within 0.38 eV, but 19 missed by over 1 eV, and the worst by 3.9 eV. Sorted afterwards, those with a face that is said to be made neutral by a partly filled plane, or with a warning of a field, did no better than predicting no change, and those with a gap of over 6 eV were about 1.2 eV off. The work and the dipole are unchecked. About a fifth of the library was added after this comparison: most of its magnets, ordered alloys and semimetals, every crystal of over 24 atoms, and those with Pr, Nd or a noble gas.", "properties": {"valence offset": {"bar": "missed, with a mean error in a change of 0.92 eV, against a bar of 0.35 and 1.76 for predicting no change", "least_change_taken_as_resolved": "0.95 eV"}, "conduction offset": {"bar": "missed, with a mean error in a change of 0.70 eV, against a bar of 0.35 and 1.42 for predicting no change", "least_change_taken_as_resolved": "0.95 eV"}}}, "warnings": ["Nothing tests how far the two crystals would react in time, or whether this interface could be grown. Other faces, endings or oxygen contents can give very different values."], "substrate": {"formula": "HgI2", "space_group": "P4_2/nmc", "lattice_lengths_A": [4.403, 4.403, 12.571], "face": "(001)", "cells_in_the_ending": 1, "outer_planes_before_relaxing": "I, Hg at 1.8 Å", "on_the_relaxed_bare_face": "each element's outermost atom lies at a depth of 0.0 Å for I and 1.8 Å for Hg", "hse06_gap_eV": 1.77, "r2scan_rvv10_gap_without_spin_orbit_coupling_eV": 1.47, "spin_orbit_coupling_included": true, "bare_ionisation_energy_eV": 6.25, "bare_electron_affinity_eV": 4.48}, "film": {"formula": "BaSiF6", "space_group": "R-3m", "lattice_lengths_A": [7.131, 7.131, 6.939], "face": "(10-10)", "cells_in_the_ending": 1, "outer_planes_before_relaxing": "F, F₂ at 0.7 Å, BaSi at 1.4 Å, F₃ at 2.1 Å", "on_the_relaxed_bare_face": "each element's outermost atom lies at a depth of 0.0 Å for F, 1.3 Å for Si and 1.4 Å for Ba", "note": "The lattice lengths are the unstrained crystal's, and the bare levels the strained film's.", "hse06_gap_eV": 10.32, "r2scan_rvv10_gap_without_spin_orbit_coupling_eV": 8.84, "spin_orbit_coupling_included": true, "bare_ionisation_energy_eV": 10.52, "bare_electron_affinity_eV": 0.21}, "fit": "2 cells of BaSiF₆(10-10) on 5 of HgI₂(001), with [1-21-3] along [120], in 96.9 Å² and 204 atoms; the film is strained by +0.3% and −2.4% in the plane and +1.4% along its normal", "values": {"valence_offset_eV": -4.16, "conduction_offset_eV": 4.39, "work_of_separation_J_per_m2": 0.14, "shortest_distance_across_A": 3.13, "interface_dipole_eV": 0.12, "alignment": "straddling (type I), with the lower conduction edge in HgI₂ and the higher valence edge in HgI₂"}, "standard_errors": {}, "definitions": {"valence_offset_eV": "The film's valence edge less the substrate's.", "conduction_offset_eV": "The film's conduction edge less the substrate's.", "work_of_separation_J_per_m2": "The energy to part the interface into two relaxed slabs, with the film still strained.", "shortest_distance_across_A": "The shortest distance between an atom of the substrate and one of the film.", "interface_dipole_eV": "How far joining raises the film's levels against the substrate's, from where a common vacuum level puts them."}, "search": ["the learned potential PET-MAD, with D3's dispersion, relaxed 32 placings, and has a work of separation of 0.13 J/m² for this one", "HgI₂ ends, before relaxing and in one cell of its face, in I, Hg at 1.8 Å", "BaSiF₆ ends, before relaxing and in one cell of its face, in F, F₂ at 0.7 Å, BaSi at 1.4 Å, F₃ at 2.1 Å"], "other_endings": [], "bonding": "shortest distance across 3.13 Å (F–I, the film's atom first); contacts within 1.17 times their covalent radii and 0.7 Å of both atoms' shortest: Ba–I 1.0 per nm² at 3.84 Å", "structure": {"cell_A": [[4.403, 8.805, 0.0], [-8.805, 4.403, 0.0], [0.0, 0.0, 57.6]], "symbols": "I Hg I I Hg I I Hg I I Hg I I Hg I I Hg I I Hg I I Hg I I Hg I I Hg I I Hg I I Hg I I Hg I I Hg I I Hg I I Hg I I Hg I I Hg I I Hg I I Hg I F F F Ba Si F F F F F F Ba Si F F F F F F Ba Si F F F F F F Ba Si F F F F F F Ba Si F F F F F F Ba Si F F F F F F Ba Si F F F F F F Ba Si F F F F F F Ba Si F F F F F F Ba Si F F F F F F Ba Si F F F F F F Ba Si F F F F F F Ba Si F F F F F F Ba Si F F F F F F Ba Si F F F F F F Ba Si F F F F F F Ba Si F F F F F F Ba Si F F F", "substrate_atoms": 60, "positions_from_the_learned_potential_A": [[-2.19, 4.4, 6.78], [-4.39, 4.4, 8.55], [-4.39, 6.6, 10.32], [-2.2, 4.4, 12.96], [-2.2, 6.6, 14.73], [-4.4, 6.6, 16.5], [-2.2, 4.4, 19.25], [-4.4, 4.4, 21.02], [-4.4, 6.6, 22.79], [-2.18, 4.28, 25.4], [-2.03, 6.55, 27.0], [-4.18, 6.7, 28.82], [-2.19, 8.8, 6.78], [-4.39, 8.8, 8.55], [-4.39, 11.0, 10.32], [-2.2, 8.81, 12.96], [-2.2, 11.01, 14.73], [-4.4, 11.01, 16.5], [-2.2, 8.81, 19.25], [-4.4, 8.81, 21.02], [-4.4, 11.01, 22.79], [-2.15, 8.87, 25.41], [-2.04, 10.96, 27.31], [-4.23, 11.05, 29.15], [-6.59, 4.4, 6.78], [-8.79, 4.4, 8.55], [0.01, 2.2, 10.32], [-6.6, 4.4, 12.96], [-6.6, 6.6, 14.73], [0.0, 2.2, 16.5], [-6.6, 4.4, 19.25], [0.0, 0.0, 21.02], [0.0, 2.2, 22.79], [-6.66, 4.35, 25.48], [-6.38, 6.58, 27.14], [0.17, 2.26, 28.99], [-6.59, 8.8, 6.78], [0.01, 4.4, 8.55], [0.01, 6.6, 10.32], [2.2, 4.4, 12.96], [2.2, 6.6, 14.73], [-0.0, 6.6, 16.5], [2.2, 4.4, 19.25], [0.0, 4.4, 21.02], [-0.0, 6.6, 22.79], [2.2, 4.46, 25.49], [2.47, 6.57, 27.34], [0.05, 6.56, 28.89], [2.22, 8.8, 6.78], [0.01, 8.8, 8.55], [-4.39, 2.2, 10.32], [2.2, 8.81, 12.96], [-2.2, 2.2, 14.73], [0.0, 11.01, 16.5], [2.2, 8.81, 19.25], [0.0, 8.81, 21.02], [0.0, 11.01, 22.79], [2.23, 8.78, 25.57], [-2.12, 2.18, 27.33], [-4.31, 2.3, 29.1], [0.68, 8.56, 50.82], [0.53, 2.4, 50.16], [-0.94, 6.79, 50.18], [3.0, 9.32, 49.35], [-0.35, 8.21, 49.54], [0.99, 7.39, 48.8], [-6.37, 7.46, 48.8], [-2.8, 11.07, 48.66], [-1.25, 7.9, 48.09], [-5.1, 11.51, 48.12], [-4.35, 9.3, 48.12], [1.66, 5.21, 47.34], [-3.79, 10.73, 47.37], [-2.52, 9.9, 46.61], [-3.29, 12.16, 46.6], [2.73, 9.19, 46.59], [-4.81, 10.37, 46.06], [-6.14, 7.53, 45.94], [1.16, 7.48, 45.93], [-1.54, 7.82, 45.25], [1.76, 8.91, 45.23], [3.04, 8.07, 44.54], [-4.23, 8.13, 44.54], [1.61, 5.16, 44.52], [0.79, 8.62, 43.87], [-0.63, 5.72, 43.85], [0.03, 3.46, 43.85], [-4.85, 10.38, 43.15], [0.65, 4.87, 43.15], [1.94, 4.03, 42.45], [1.27, 6.29, 42.45], [0.51, 1.13, 42.43], [-0.31, 4.59, 41.78], [-3.94, 8.29, 41.76], [3.33, 8.23, 41.76], [0.65, 8.54, 41.07], [-0.45, 0.84, 41.06], [-7.97, 4.4, 40.37], [-2.03, 8.86, 40.37], [-4.99, 10.3, 40.34], [2.99, 9.36, 39.7], [1.57, 6.45, 39.67], [-6.57, 8.59, 39.67], [-0.45, 4.51, 38.98], [-5.95, 10.01, 38.98], [-4.67, 9.17, 38.28], [3.47, 7.02, 38.28], [0.51, 8.46, 38.26], [1.89, 5.32, 37.61], [0.47, 2.42, 37.59], [-1.07, 6.76, 37.58], [2.84, 9.27, 36.87], [-0.45, 8.18, 36.89], [0.85, 7.35, 36.18], [-6.45, 7.4, 36.2], [-2.72, 11.11, 36.05], [-1.42, 7.88, 35.52], [-5.02, 11.58, 35.5], [-4.24, 9.33, 35.52], [1.82, 5.25, 34.8], [-3.74, 10.76, 34.74], [-2.43, 9.96, 33.99], [-3.19, 12.18, 33.98], [2.55, 9.19, 34.01], [-4.74, 10.41, 33.47], [-6.33, 7.49, 33.33], [1.05, 7.42, 33.34], [-1.72, 7.74, 32.78], [-4.98, 6.67, 32.63], [2.91, 8.08, 31.92], [-4.4, 8.08, 31.96], [-6.01, 6.32, 31.34], [-5.93, 6.36, 50.82], [-1.67, 9.0, 50.16], [-7.54, 4.58, 50.18], [-3.6, 7.11, 49.35], [-6.95, 6.01, 49.54], [-5.62, 5.19, 48.8], [0.23, 9.66, 48.8], [-0.6, 4.46, 48.66], [-7.86, 5.7, 48.09], [-2.9, 4.91, 48.12], [-2.15, 2.7, 48.12], [-4.95, 3.01, 47.34], [-1.59, 4.12, 47.37], [-0.32, 3.29, 46.61], [-1.08, 5.56, 46.6], [-3.87, 6.99, 46.59], [-2.61, 3.77, 46.06], [0.47, 9.74, 45.94], [-5.45, 5.28, 45.93], [-8.14, 5.62, 45.25], [-4.85, 6.71, 45.23], [-3.57, 5.86, 44.54], [-2.03, 1.52, 44.54], [-4.99, 2.96, 44.52], [-5.81, 6.42, 43.87], [-2.84, 12.32, 43.85], [-2.17, 10.06, 43.85], [-2.65, 3.77, 43.15], [-1.55, 11.48, 43.15], [-0.26, 10.63, 42.45], [-5.33, 4.09, 42.45], [-1.69, 7.73, 42.43], [-2.51, 11.19, 41.78], [-1.74, 1.68, 41.76], [-3.27, 6.02, 41.76], [-5.95, 6.34, 41.07], [-2.65, 7.44, 41.06], [-1.36, 6.6, 40.37], [0.17, 2.25, 40.37], [-2.79, 3.69, 40.34], [-3.61, 7.16, 39.7], [-5.04, 4.25, 39.67], [0.03, 10.79, 39.67], [-2.65, 11.11, 38.98], [-3.75, 3.41, 38.98], [-2.46, 2.56, 38.28], [-3.13, 4.82, 38.28], [-6.09, 6.26, 38.26], [-4.71, 3.12, 37.61], [-1.74, 9.02, 37.59], [-7.67, 4.56, 37.58], [-3.76, 7.06, 36.88], [-7.05, 5.98, 36.89], [-5.75, 5.15, 36.2], [0.15, 9.6, 36.19], [-0.52, 4.49, 36.06], [-8.02, 5.68, 35.52], [-2.8, 4.98, 35.51], [-2.05, 2.72, 35.52], [-4.79, 3.06, 34.81], [-1.53, 4.14, 34.75], [-0.23, 3.34, 33.99], [-0.96, 5.56, 33.99], [-4.06, 6.99, 34.06], [-2.54, 3.8, 33.48], [0.29, 9.7, 33.36], [-5.57, 5.22, 33.36], [0.46, 1.15, 32.7], [1.61, 8.88, 32.6], [-3.66, 5.86, 31.99], [-2.22, 1.5, 31.93], [0.56, 8.55, 31.32]], "relaxed_positions_A": [[-2.19, 4.4, 6.78], [-4.39, 4.4, 8.55], [-4.39, 6.6, 10.32], [-2.2, 4.4, 12.96], [-2.2, 6.6, 14.73], [-4.4, 6.6, 16.5], [-2.2, 4.4, 19.25], [-4.4, 4.4, 21.02], [-4.4, 6.6, 22.79], [-2.17, 4.26, 25.45], [-2.06, 6.55, 27.02], [-4.21, 6.65, 28.84], [-2.19, 8.8, 6.78], [-4.39, 8.8, 8.55], [-4.39, 11.0, 10.32], [-2.2, 8.81, 12.96], [-2.2, 11.01, 14.73], [-4.4, 11.01, 16.5], [-2.2, 8.81, 19.25], [-4.4, 8.81, 21.02], [-4.4, 11.01, 22.79], [-2.12, 8.88, 25.45], [-2.11, 10.98, 27.35], [-4.28, 10.98, 29.19], [-6.59, 4.4, 6.78], [-8.79, 4.4, 8.55], [0.01, 2.2, 10.32], [-6.6, 4.4, 12.96], [-6.6, 6.6, 14.73], [0.0, 2.2, 16.5], [-6.6, 4.4, 19.25], [0.0, 0.0, 21.02], [0.0, 2.2, 22.79], [-6.67, 4.36, 25.53], [-6.45, 6.58, 27.21], [0.13, 2.2, 29.06], [-6.59, 8.8, 6.78], [0.01, 4.4, 8.55], [0.01, 6.6, 10.32], [2.2, 4.4, 12.96], [2.2, 6.6, 14.73], [0.0, 6.6, 16.5], [2.2, 4.4, 19.25], [0.0, 4.4, 21.02], [0.0, 6.6, 22.79], [2.2, 4.45, 25.54], [2.38, 6.57, 27.4], [-0.01, 6.49, 28.96], [2.22, 8.8, 6.78], [0.01, 8.8, 8.55], [-4.39, 2.2, 10.32], [2.2, 8.81, 12.96], [-2.2, 2.2, 14.73], [0.0, 11.01, 16.5], [2.2, 8.81, 19.25], [0.0, 8.81, 21.02], [0.0, 11.01, 22.79], [2.21, 8.78, 25.64], [-2.16, 2.18, 27.4], [-4.37, 2.32, 29.15], [0.66, 8.58, 50.81], [0.51, 2.41, 50.15], [-0.96, 6.8, 50.16], [2.99, 9.33, 49.34], [-0.36, 8.22, 49.52], [0.97, 7.41, 48.79], [-6.39, 7.47, 48.79], [-2.82, 11.08, 48.65], [-1.27, 7.92, 48.08], [-5.12, 11.52, 48.11], [-4.37, 9.32, 48.11], [1.64, 5.23, 47.33], [-3.81, 10.74, 47.36], [-2.54, 9.91, 46.59], [-3.3, 12.17, 46.59], [2.71, 9.21, 46.58], [-4.83, 10.39, 46.05], [-6.16, 7.55, 45.93], [1.14, 7.5, 45.92], [-1.56, 7.84, 45.24], [1.74, 8.92, 45.22], [3.02, 8.08, 44.53], [-4.25, 8.14, 44.53], [1.59, 5.18, 44.51], [0.77, 8.64, 43.86], [-0.65, 5.73, 43.84], [0.01, 3.47, 43.84], [-4.87, 10.39, 43.14], [0.63, 4.89, 43.14], [1.92, 4.04, 42.44], [1.26, 6.3, 42.44], [0.49, 1.14, 42.42], [-0.33, 4.6, 41.77], [-3.95, 8.3, 41.75], [3.31, 8.24, 41.75], [0.63, 8.56, 41.05], [-0.47, 0.85, 41.05], [-7.99, 4.41, 40.35], [-2.05, 8.87, 40.35], [-5.01, 10.31, 40.33], [2.97, 9.37, 39.68], [1.55, 6.47, 39.66], [-6.59, 8.61, 39.66], [-0.47, 4.52, 38.97], [-5.97, 10.02, 38.96], [-4.68, 9.18, 38.27], [3.46, 7.04, 38.27], [0.49, 8.48, 38.24], [1.87, 5.34, 37.6], [0.45, 2.43, 37.57], [-1.09, 6.77, 37.57], [2.83, 9.28, 36.87], [-0.47, 8.19, 36.88], [0.83, 7.36, 36.18], [-6.47, 7.41, 36.18], [-2.72, 11.12, 36.07], [-1.43, 7.89, 35.51], [-5.01, 11.6, 35.51], [-4.24, 9.35, 35.53], [1.82, 5.28, 34.8], [-3.73, 10.78, 34.76], [-2.42, 9.98, 34.0], [-3.18, 12.2, 34.0], [2.56, 9.21, 34.07], [-4.73, 10.43, 33.49], [-6.31, 7.5, 33.39], [1.05, 7.44, 33.38], [-1.72, 7.77, 32.78], [-4.98, 6.68, 32.67], [2.94, 8.11, 31.99], [-4.4, 8.1, 32.01], [-6.0, 6.32, 31.38], [-5.95, 6.38, 50.81], [-1.69, 9.02, 50.15], [-7.56, 4.6, 50.16], [-3.62, 7.13, 49.34], [-6.97, 6.02, 49.52], [-5.63, 5.21, 48.79], [0.22, 9.68, 48.79], [-0.62, 4.48, 48.65], [-7.87, 5.72, 48.08], [-2.92, 4.92, 48.11], [-2.17, 2.72, 48.11], [-4.96, 3.03, 47.33], [-1.61, 4.14, 47.36], [-0.34, 3.31, 46.59], [-1.1, 5.57, 46.59], [-3.89, 7.0, 46.58], [-2.63, 3.78, 46.05], [0.45, 9.75, 45.93], [-5.46, 5.3, 45.92], [-8.16, 5.64, 45.24], [-4.87, 6.72, 45.22], [-3.58, 5.88, 44.53], [-2.05, 1.54, 44.53], [-5.01, 2.97, 44.51], [-5.83, 6.44, 43.86], [-2.85, 12.34, 43.84], [-2.19, 10.07, 43.84], [-2.67, 3.79, 43.14], [-1.57, 11.49, 43.14], [-0.28, 10.65, 42.44], [-5.35, 4.1, 42.44], [-1.71, 7.74, 42.42], [-2.53, 11.21, 41.77], [-1.75, 1.7, 41.75], [-3.29, 6.04, 41.75], [-5.97, 6.36, 41.05], [-2.67, 7.46, 41.05], [-1.38, 6.61, 40.35], [0.15, 2.27, 40.35], [-2.81, 3.71, 40.33], [-3.63, 7.17, 39.68], [-5.06, 4.27, 39.66], [0.01, 10.81, 39.66], [-2.67, 11.13, 38.97], [-3.77, 3.42, 38.96], [-2.48, 2.58, 38.27], [-3.15, 4.84, 38.27], [-6.11, 6.28, 38.24], [-4.73, 3.14, 37.6], [-1.75, 9.04, 37.57], [-7.69, 4.57, 37.57], [-3.78, 7.08, 36.88], [-7.07, 5.99, 36.88], [-5.78, 5.17, 36.18], [0.13, 9.62, 36.19], [-0.51, 4.52, 36.08], [-8.03, 5.69, 35.51], [-2.8, 4.99, 35.52], [-2.04, 2.75, 35.53], [-4.79, 3.08, 34.81], [-1.52, 4.17, 34.77], [-0.22, 3.37, 34.01], [-0.97, 5.59, 34.01], [-4.07, 7.01, 34.1], [-2.53, 3.82, 33.5], [0.29, 9.72, 33.39], [-5.56, 5.24, 33.41], [0.47, 1.17, 32.75], [1.63, 8.9, 32.65], [-3.66, 5.88, 32.04], [-2.19, 1.51, 31.99], [0.6, 8.57, 31.38]], "largest_force_eV_per_A": 0.144}, "run_times": ["structure search with the learned potential PET-MAD and D3 (204 atoms): 1,204 s on 16 vCPUs (AMD EPYC).", "r²SCAN+rVV10 potentials and edges of a bulk crystal in our DFT code, 2 runs (6 to 8 atoms): 5 to 7 s each on 16 vCPUs (AMD EPYC, Intel Xeon).", "HSE06 band edges of a bulk crystal in our DFT code, 2 runs (6 to 8 atoms): 8 to 13 s each on 16 vCPUs (AMD EPYC).", "r²SCAN+rVV10 relaxation of a slab in our DFT code, 3 runs (60 to 204 atoms): 57 to 2,530 s each on 16 vCPUs (Intel Xeon).", "r²SCAN+rVV10 single point of a slab in our DFT code, 3 runs (60 to 204 atoms): 29 to 214 s each on 16 vCPUs (AMD EPYC, Intel Xeon)."]}